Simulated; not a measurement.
{"property": "nucleation of a metal on a surface: a small cluster, flat against heaped", "metal": "Ta", "atoms": 5, "substrate": "bare TaC(100)", "series": ["Ta clusters on bare TaC(100), by the number of atoms", "Clusters of 5 atoms on bare TaC(100), by the metal", "Clusters of 5 Ta atoms, by the substrate"], "slab": "The slab was cut from the bulk crystal, with 4 atomic layers. The lowest 2 are held at the bulk's places. Its cell has 104 atoms. ", "method": "Plane-wave PAW DFT, with a dipole correction, a 3×3 k-mesh and 0.15 eV of Gaussian smearing, from which the energies are extrapolated to none. r²SCAN+rVV10 (cutoff 450 eV) chose the structures. RPBE (420 eV) and PBEsol (420 eV) relaxed those again wherever they give a value, with no wider search. All are on r²SCAN+rVV10's lattice. In the DFT code each final energy had a search for lower electronic states with collinear spins, which doesn't try every magnetic order. There is no spin–orbit, zero-point or thermal term, and no vibrations were calculated. The free atom is in each method's lowest state, which needn't be the real atom's.", "search": "The learned potentials PET-MAD-S v1.6.0 and PET-OMat-S v1.0.0 (with D3) and a third one relaxed 470 random, grown and altered starts, and any that split or came within 4.3 Å of its periodic image was dropped. r²SCAN+rVV10 at 450 eV on a 2×2 k-mesh shifted off Γ began to relax 19 of their low structures, and went on with 5, of which 3 had the full settings. A potential also chose some of the relaxations' steps, but every structure here ends on DFT's own forces (at most 0.06 eV/Å, or 0.08 in the other relaxed methods).", "definitions": "A cluster is heaped if an atom sits on top of others, or stands over 1.2 Å above one and clearly further from the slab, so an upright one counts. Any other is called flat, and can be tilted, puckered or even three-dimensional. Either may be a saddle. One under which a bond of the slab has parted counts apart, as reacted. Reactions, alloying and defects weren't searched for. But for their difference, the energies are of the lower of flat and heaped, and a positive binding is a gain.", "known_errors": "This method missed our own marks against measurements. In r²SCAN+rVV10, dimers' binding on metals had a median error of 47% (0.09 eV; always guessing the measured median gives 34%), too strong in 6 of 14, with the right sign in 10 of 11 changes over 0.1 eV. Lone atoms' binding, nearly all on metals, had a median error of 26% (0.53 eV; always guessing the measured median gives 15%), too strong in 21 of 26, with the right sign in 48 of 62 changes over 0.1 eV. Whether the flat cluster of six is the lower gave the observed wetting in 50 of 59 pairs, and wrongly said 'wets' in 9 and 'does not wet' in 0, while guessing that metals alone are wetted gets 50. No nitride, silica or passivated face was among these. A search of twice the effort from another seed, on 25 random pairs of this sort, ended over 0.1 eV lower for 8 of 129 structures and as much higher for 1 (by at most 1.2 eV, or 11% of that one's binding against free atoms). It found 6 forms that the first hadn't, and missed 3. With a denser mesh (and a metal one layer thicker) or a wider sheet, the binding per atom of 12 clusters of four against free atoms moved by at most 0.09 eV (2%). Heaped less flat moved by at most 0.11 eV (10% of its mean size), but for one case whose new search missed the lowest heap, by 2.0 eV.", "doubts": ["Some of these results are doubtful; see the notes after them."], "energies_eV": {"heaped less flat, for the whole cluster (positive if flat is lower)": {"r²SCAN+rVV10": -0.04, "RPBE": -0.12, "PBEsol": 0.03}, "binding per atom, against lone adatoms": {"r²SCAN+rVV10": 1.67, "RPBE": 1.65, "PBEsol": 1.79}, "binding of the last atom, against a lone adatom": {"r²SCAN+rVV10": 1.43, "RPBE": 1.4, "PBEsol": 1.4}, "energy per atom over the bulk metal": {"r²SCAN+rVV10": 1.4, "RPBE": 1.34, "PBEsol": 1.37}, "binding per atom, against free atoms": {"r²SCAN+rVV10": 6.9, "RPBE": 6.14, "PBEsol": 7.56}, "binding against two clusters, of 3 and 2 atoms": {"r²SCAN+rVV10": 2.97, "RPBE": 2.73, "PBEsol": 2.79}}, "agreement_on_the_sign": {"heaped less flat, for the whole cluster (positive if flat is lower)": "too close to tell, as a value is within 0.05 eV of zero", "binding per atom, against lone adatoms": "all 3 methods agree"}, "structures_in_r²SCAN+rVV10": {"surface_cell_ang": [[11.35, 0.0], [0.0, 11.35]], "flat": {"shape": "planar", "raised_atoms": 0, "distances_between_neighbours_ang": [2.61, 2.65, 2.7, 2.73, 2.76, 3.18], "each_atom's_nearest_in_the_slab_ang": ["C 2.13", "C 2.15", "C 2.04", "C 2.04", "C 2.01"], "heights_over_the_clean_slab's_highest_atom_but_H_ang": [2.07, 2.06, 1.92, 1.95, 1.94], "largest_move_of_a_slab_atom_but_H_ang": 0.16, "bader_charge_e": 1.58, "atoms'_Hirshfeld_moments_muB": [0.2, 0.4, 0.4, 0.4, 0.7], "moment_of_the_cell_muB": 2.5, "work_function_eV": 3.62, "binding_within_the_cluster_lifted_off_and_frozen_eV": 14.54, "binding_of_that_frozen_cluster_to_the_slab_eV": 19.94, "distance_to_its_periodic_image_ang": 4.8, "atoms_from_its_middle_ang": ["Ta 0.64 1.37 0.08", "Ta 1.23 -1.76 0.07", "Ta -1.25 -0.56 -0.07", "Ta 3.00 0.16 -0.04", "Ta -3.63 0.78 -0.05"], "nearest_slab_atoms_ang": ["C -3.85 1.07 -2.03", "C -1.25 -0.68 -2.10", "C 3.15 0.20 -2.07", "C 0.51 1.98 -1.96", "C 1.35 -2.43 -1.97", "Ta 0.95 -0.23 -2.13", "Ta -3.50 -1.21 -2.08", "Ta -1.68 1.61 -2.04", "Ta 3.62 -2.05 -2.07", "Ta 2.72 2.47 -2.07", "Ta 5.32 0.67 -2.05", "Ta -0.86 -2.95 -2.08", "Ta -4.31 3.32 -2.13"]}, "heaped": {"shape": "three-dimensional", "raised_atoms": 1, "distances_between_neighbours_ang": [2.52, 2.52, 2.52, 2.52, 3.18, 3.18, 3.18, 3.18], "each_atom's_nearest_in_the_slab_ang": ["C 2.02", "Ta 3.13", "C 2.02", "C 2.02", "C 2.02"], "heights_over_the_clean_slab's_highest_atom_but_H_ang": [1.95, 3.09, 1.95, 1.95, 1.95], "largest_move_of_a_slab_atom_but_H_ang": 0.15, "bader_charge_e": 1.51, "atoms'_Hirshfeld_moments_muB": [0.0, 0.0, 0.0, 0.0, 0.0], "moment_of_the_cell_muB": 0.0, "work_function_eV": 3.47, "binding_within_the_cluster_lifted_off_and_frozen_eV": 16.38, "binding_of_that_frozen_cluster_to_the_slab_eV": 18.14, "distance_to_its_periodic_image_ang": 7.0, "atoms_from_its_middle_ang": ["Ta -0.43 2.21 -0.23", "Ta 0.00 0.00 0.91", "Ta 2.21 0.43 -0.23", "Ta 0.43 -2.21 -0.23", "Ta -2.21 -0.43 -0.23"], "nearest_slab_atoms_ang": ["C 0.43 -2.18 -2.25", "C 2.18 0.43 -2.25", "C -0.43 2.18 -2.25", "C -2.18 -0.43 -2.25", "Ta 0.00 0.00 -2.21", "Ta 4.41 0.89 -2.29", "Ta -0.89 4.41 -2.29", "Ta -4.41 -0.89 -2.29", "Ta 0.89 -4.41 -2.29", "Ta -1.81 -2.71 -2.27", "Ta 2.71 -1.81 -2.27", "Ta 1.81 2.71 -2.27", "Ta -2.71 1.81 -2.27"]}}, "lone_adatom": {"binding_against_the_free_atom_eV": {"r²SCAN+rVV10": 5.23, "RPBE": 4.49, "PBEsol": 5.78}, "in_r²SCAN+rVV10": {"each_atom's_nearest_in_the_slab_ang": ["C 1.92"], "heights_over_the_clean_slab's_highest_atom_but_H_ang": [1.8], "largest_move_of_a_slab_atom_but_H_ang": 0.13, "bader_charge_e": 0.35, "atoms'_Hirshfeld_moments_muB": [0.0], "moment_of_the_cell_muB": 0.0, "work_function_eV": 3.26}}, "free_atom's_unpaired_electrons": {"r²SCAN+rVV10": 3.0, "RPBE": 3.0, "PBEsol": 3.0}, "bulk_metal_cohesive_energy_eV": {"r²SCAN+rVV10": 8.31, "RPBE": 7.48, "PBEsol": 8.93}, "clean_slab_in_r²SCAN+rVV10": {"work_function_eV": 3.57}, "other_runs": "Those of the lone adatom, the clean slab and the other references are in this pair's record of two atoms, and each smaller cluster's in its own.", "notes_on_the_results": {"doubts": ["The lone adatom is only metastable. A separate search, in another cell, found one that stretches or opens a bond of the surface, and is more strongly bound by 0.16 eV in RPBE (4% of its binding).", "With 3 Ta a reacted structure lies lower in r²SCAN+rVV10, so the intact ones that the energies use are only metastable."]}, "run_times": ["relaxations with a learned potential, and not DFT, 5 runs (109 atoms): 1 to 15 s each on one shared H100.", "search for a cluster's structures on the learned potential PET-MAD-S v1.6.0 (109 atoms): 360 s on 8 vCPUs (Intel Xeon).", "search for a cluster's structures on the learned potential PET-OMat-S v1.0.0 (109 atoms): 357 s on 8 vCPUs (AMD EPYC).", "r²SCAN+rVV10 points of a first look at a cluster, in the DFT code, 8 runs (109 atoms): 179 to 515 s each on 8 vCPUs (AMD EPYC, AMD EPYC 9755, Intel Xeon).", "r²SCAN+rVV10 points of a first look at a cluster (first steps chosen on PET-OMat-S v1.0.0, corrected to them), in the DFT code, 6 runs (109 atoms): 246 to 640 s each on 8 vCPUs (AMD EPYC 9755, Intel Xeon).", "r²SCAN+rVV10 points of a first look at a cluster (first steps chosen on PET-MAD-S v1.6.0, corrected to them), in the DFT code, 5 runs (109 atoms): 230 to 420 s each on 8 vCPUs (AMD EPYC, AMD EPYC 9755, Intel Xeon).", "r²SCAN+rVV10 points that relax a cluster (first steps chosen on PET-MAD-S v1.6.0, corrected to them), in the DFT code, 3 runs (109 atoms): 138 to 355 s each on 8 vCPUs (AMD EPYC 9755).", "r²SCAN+rVV10 points that relax a cluster (first steps chosen on PET-OMat-S v1.0.0, corrected to them), in the DFT code (109 atoms): 402 s on 8 vCPUs (AMD EPYC 9755).", "r²SCAN+rVV10 points that relax a cluster, with the search for lower states (first steps chosen on PET-MAD-S v1.6.0, corrected to them), in the DFT code, 2 runs (109 atoms): 4,767 to 5,524 s each on 32 vCPUs (Intel Xeon).", "r²SCAN+rVV10 points that relax a cluster, with the search for lower states, in the DFT code (109 atoms): 1,332 s on 32 vCPUs (AMD EPYC 9755).", "RPBE points that relax a cluster, with the search for lower states (first steps chosen on PET-MAD-S v1.6.0, corrected to them), in the DFT code (109 atoms): 3,872 s on 32 vCPUs (Intel Xeon).", "PBEsol points that relax a cluster, with the search for lower states (first steps chosen on PET-MAD-S v1.6.0, corrected to them), in the DFT code (109 atoms): 1,491 s on 32 vCPUs (Intel Xeon).", "r²SCAN+rVV10 single points of a cluster lifted off its slab, with the search for lower states, in the DFT code, 2 runs (5 atoms): 350 to 1,342 s each on 8 vCPUs (AMD EPYC 9755, Intel Xeon).", "RPBE points that relax a cluster, with the search for lower states, in the DFT code (109 atoms): 472 s on 32 vCPUs (Intel Xeon).", "PBEsol points that relax a cluster, with the search for lower states, in the DFT code (109 atoms): 586 s on 32 vCPUs (AMD EPYC)."]}